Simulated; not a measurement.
{"formula": "Sr6Ta2O11", "space_group": "P1", "property": "elastic stiffness", "method": {"name": "r²SCAN, from the stresses under strains of about 1% with the atoms relaxed, at 0 K", "program": "dft", "known_error": "In our tests of r²SCAN on semiconductors and insulators without moments, the bulk modulus was typically 6% from the measured one (167 crystals), and the shear modulus 4%, mostly too high (57)."}, "notes": ["The constants are the independent ones, in Voigt's notation, with x along a and y in the plane of a and b.", "The first three moduli are a polycrystal's, as Hill's means of Reuss's and Voigt's bounds, and they give the sound speeds and the Debye temperature. The hydrostatic bulk modulus is a single crystal's, in the limit of zero pressure. The minimum conductivity is Cahill's estimate of what vibrations alone would carry in the same solid fully disordered, at high temperature, and isn't the crystal's.", "An elastically stable crystal can still have unstable vibrations.", "The values leave out spin–orbit coupling.", "The remaining notes are on the crystal's structure and ground state.", "In a wide-gap oxide of Ti, V, Nb, Ta, Mo or W, the gap in r²SCAN is typically 0 to 15% below the measured edge of absorption, by our tests."], "values": {"bulk_modulus_GPa": 100, "shear_modulus_GPa": 50.2, "young_modulus_GPa": 129, "poisson_ratio": 0.28, "elastically_stable": true, "elastic_constants_GPa": {"C11": 154, "C12": 67.3, "C13": 62.7, "C22": 162, "C23": 63.3, "C33": 204, "C44": 52.3, "C55": 47.4, "C66": 45.6, "C14": -2.1, "C15": 1.3, "C16": 4.6, "C24": 5.1, "C25": 1.9, "C26": 7.0, "C34": -3.7, "C35": -4.0, "C36": 1.1, "C45": 1.9, "C46": 0.2, "C56": -0.7}, "density_g_per_cm3": 6.02, "hydrostatic_bulk_modulus_GPa": 99.3, "bulk_modulus_bounds_GPa": [99.3, 101], "shear_modulus_bounds_GPa": [49.6, 50.9], "universal_anisotropy_index": 0.14, "bulk_over_shear_modulus": 1.99, "young_moduli_along_x_y_z_GPa": [119, 124, 168], "linear_compressibilities_along_x_y_z_per_TPa": [3.89, 3.57, 2.6], "longitudinal_sound_speed_km_per_s": 5.27, "transverse_sound_speed_km_per_s": 2.89, "mean_sound_speed_km_per_s": 3.22, "debye_temperature_K": 385, "minimum_lattice_thermal_conductivity_W_per_m_K": 0.99}, "measured": ["Measured on Sr6Ta2O11 (phase not stated): density 5.93 g/cm³ (pycnometry).", "Measured on Sr6Ta2O11 (phase not stated): density 6.088 g/cm³ (X-ray density)."], "structure": {"cell": {"a": 5.954, "b": 5.966, "c": 19.298, "alpha": 81.73, "beta": 82.44, "gamma": 60.07}, "sites": [["Sr", "1a", 0, 0, 0], ["Sr", "1a", 0.0256, 0.0806, 0.8167], ["Sr", "1a", 0.1771, 0.2619, 0.4031], ["Sr", "1a", 0.227, 0.3584, 0.2198], ["Sr", "1a", 0.3083, 0.3153, 0.031], ["Sr", "1a", 0.3883, 0.4431, 0.6894], ["Sr", "1a", 0.4731, 0.588, 0.5004], ["Sr", "1a", 0.5251, 0.634, 0.318], ["Sr", "1a", 0.6629, 0.7177, 0.9021], ["Sr", "1a", 0.6915, 0.7953, 0.7196], ["Sr", "1a", 0.8275, 0.8898, 0.53], ["Sr", "1a", 0.8763, 0.0434, 0.1891], ["Ta", "1a", 0.0281, 0.2448, 0.6099], ["Ta", "1a", 0.3413, 0.3997, 0.8602], ["Ta", "1a", 0.6735, 0.6795, 0.1099], ["Ta", "1a", 0.8482, 0.9567, 0.3596], ["O", "1a", 0.004, 0.6796, 0.1099], ["O", "1a", 0.0535, 0.5185, 0.796], ["O", "1a", 0.0815, 0.0699, 0.2971], ["O", "1a", 0.0965, 0.6712, 0.9241], ["O", "1a", 0.1481, 0.7036, 0.4169], ["O", "1a", 0.1602, 0.061, 0.5296], ["O", "1a", 0.1858, 0.4721, 0.5815], ["O", "1a", 0.2167, 0.1076, 0.6906], ["O", "1a", 0.2324, 0.1551, 0.9129], ["O", "1a", 0.4445, 0.6447, 0.8031], ["O", "1a", 0.4839, 0.8052, 0.0295], ["O", "1a", 0.5164, 0.0378, 0.1381], ["O", "1a", 0.5402, 0.5542, 0.1903], ["O", "1a", 0.5434, 0.2004, 0.3057], ["O", "1a", 0.5893, 0.1205, 0.7991], ["O", "1a", 0.6265, 0.2902, 0.925], ["O", "1a", 0.6256, 0.8415, 0.4226], ["O", "1a", 0.6985, 0.5753, 0.6103], ["O", "1a", 0.7523, 0.239, 0.4221], ["O", "1a", 0.8009, 0.0872, 0.6374], ["O", "1a", 0.8986, 0.3212, 0.0817], ["O", "1a", 0.9287, 0.6892, 0.2947]], "relaxed_in": "r²SCAN", "starting_structure": "a guess, made by putting other elements into another crystal's structure, and relaxing or resizing it with learned potentials"}, "ground_state": {"method": "r²SCAN", "program": "dft", "energy_above_hull_meV_per_atom": 0, "magnetic_order": "none"}, "run_times": {"this_property": ["r²SCAN relaxation in a fixed cell for the elastic constants, 13 runs (38 atoms, 40 k-points): from 49 s (3 steps) to 1.9 min (6 steps) on 16 vCPUs (AMD EPYC), summing to 20 min."]}}